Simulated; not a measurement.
{"reaction": "WOCl4 + (CH3)2NNH2 → WO(CH3N(CH3)NH)Cl3 + HCl", "what": "Protolysis in the gas: the CH3N(CH3)NH of (CH3)2NNH2 takes the place of Cl on W, and that leaves with its H.", "about": "One reaction of two uncharged molecules in the gas. The first is a precursor for atomic layer or chemical vapour deposition, a fragment of one or the product of its earlier exchanges, and the other a co-reactant, etchant, by-product or radical that it may meet. Such reactions run where doses overlap, and are only analogues of those on a surface. The reaction was listed by rule, so the same pair may react faster in another way, and its molecules may never have been made. Each is taken as a monomer, though some, such as BH3 and many of Al's, dimerise. Formulas show which atoms are joined, and no multiple bonds.", "method": {"program": "PySCF 2.15.1, in Gaussian basis sets with density fitting. Elements beyond Kr have scalar-relativistic core potentials, and lighter ones no relativity.", "search": "The learned potential OrbMol-v2 searched each molecule's shapes, conformers and spins. It sought the path from random guesses with the bonds half made, and by drawing the free molecules together, and followed each saddle down on both sides. Isomers of one complex are taken to interconvert freely.", "structures": "The lowest few forms of each molecule and the lowest path's saddles were relaxed in ωB97X-D3(BJ), in def2-TZVP with def2-SVP on C and H. So were that path's intermediates, and the reactants' complex and the deepest one where the potential binds them by over 34 kJ/mol, in one whole spin. That functional also gave the harmonic vibrations (by finite differences), the dipoles, the Mayer bond orders and the Hirshfeld charges, whose free atoms are spherical, spin-restricted Hartree–Fock ones.", "energies": "Single points on those structures in def2-TZVPD, with no counterpoise correction. ωB97M-V is the main method, and each molecule has the spin that is lowest in it. Open shells are unrestricted, and so is a singlet saddle, pair's complex or molecule with a partly filled d shell, where ωB97X-D3(BJ) finds that lower. Those states were tested for stability only in that functional, from which the others start. The d⁰ molecules of Cr, Ru and Os were tested too, unless a doubt says otherwise, but are taken as open shells only where all four functionals prefer that by 8 kJ/mol or more, since exact exchange favours it. Other singlet molecules are restricted and untested. r²SCAN has no exact exchange, and usually puts barriers too low. Spin–orbit coupling is left out, but for the levels of free O, OH and halogen atoms, which are from separate first-order PBE0 runs in our DFT code.", "CCSD(T)": "On restricted Hartree–Fock orbitals with a frozen core, in def2-TZVPP, plus MP2's change on going to def2-QZVPP. It isn't extrapolated to a complete basis. Transition metals' outer s and p shells, and the d shells of Ga to Br and In to I, are correlated in these valence bases with no counterpoise correction, which overbinds their saddles and complexes (by up to 26 kJ/mol, or 39%, in a few tests in MP2).", "thermal_terms": "Ideal gases at 1 bar, of rigid rotors with unscaled harmonic vibrations, each in one conformer. The entropy of modes under about 100 cm⁻¹ is damped by Grimme's formula. All the methods share these terms.", "rates": "Transition-state theory from the free reactants over each saddle, with Eckart's tunnelling. That is in series with their meeting, as hard spheres 5 Å across, and with the products' parting, by detailed balance with such a meeting (or for a single product, with its falling apart at kT/h). They're forward rates, in the limit of high pressure, with any complex in a steady state. An error of 10 kJ/mol changes one eightfold at 300 °C. The shared entropies' error can be tenfold too, and isn't in the spread."}, "known_errors": ["Against measurements on small molecules, ωB97M-V missed three of our five marks. Its reaction enthalpies are off by 7 kJ/mol on average (8%) in 27 cases with no transition metal, which passed, and by 20 (24%) in 14 with one, which missed. Its 16 rates of abstraction are off threefold on average, which passed. Its 12 other rates are off twentyfold, and their changes between like cases by 106%, which missed. The worst are its only two of transition metals: Ti(NMe2)4 with NH3 is ten million times too slow, for no known reason, and Fe(CO)4 with H2, which changes spin, 20,000 times too fast. Its 20 activation energies are off by 7 kJ/mol (42%), which missed. In that order CCSD(T), which lacks that Ti case, is off by 6%, 16%, elevenfold, eightfold and 21%. Four more cases have no calculated rate. Nearly all the rates are of silanes and germanes, and none is of Mo, W, Ru, Rh or Ir, nor of an exchange between centres, a silylation, an addition to an oxo or a transfer of O.", "In 47 random cases with a rate, most of them small, a separate search from other random starts gave one over ten times higher in 1 (2%), by 300,000 times, and over ten times lower in 2.", "DFT refines only the potential's lowest saddle for a stage, unless that fails. "], "molecules": {"WOCl4": {"spin": "singlet", "reacting_bonds": ["W–Cl 2.28 Å, order 1.10"], "charges_e": ["W +0.69"], "dipole_D": 0.46, "symmetry_number": 4}, "(CH3)2NNH2": {"spin": "singlet", "reacting_bonds": ["H–N 1.01 Å, order 0.99"], "dipole_D": 1.7, "symmetry_number": 1}, "WO(CH3N(CH3)NH)Cl3": {"spin": "singlet", "reacting_bonds": ["W–N 1.96 Å, order 1.01; summed over that group's 2 donor atoms, 1.48"], "charges_e": ["W +0.64"], "dipole_D": 8.22, "symmetry_number": 1}, "HCl": {"spin": "singlet", "reacting_bonds": ["H–Cl 1.28 Å, order 0.99"], "dipole_D": 1.26, "symmetry_number": 1}}, "reaction_enthalpy_at_298_K_kJ_mol": {"ωB97M-V": -46.2, "PW6B95-D3(BJ)": -41.0, "PBE0-D3(BJ)": -39.1, "r²SCAN-D4": -33.3, "CCSD(T)": -58.0, "range": "24.7 kJ/mol, 57% of their mean size", "signs": "agree"}, "of_which_zero_point_kJ_mol": -8.3, "reaction_entropy_at_298_K_J_mol_K": -36.6, "ωB97M-V_reaction_free_energy_at_1_bar_kJ_mol": {"100 °C": -32.3, "200 °C": -28.6, "300 °C": -25.1, "400 °C": -21.7}, "paths": [{"whole_spin": "singlet", "tries": 128, "path": "The lowest found. A lower one may exist.", "stages": [{"saddle_between": "the reactants' complex and the products' complex, by descents on the potential, whose saddle is like this one", "imaginary_mode_cm-1": "847i", "enthalpy_over_the_free_reactants_at_298_K_kJ_mol": {"ωB97M-V": -35.8, "PW6B95-D3(BJ)": -28.0, "PBE0-D3(BJ)": -33.3, "r²SCAN-D4": -33.7, "range": "7.8 kJ/mol, 24% of their mean size", "signs": "agree"}, "of_which_zero_point_kJ_mol": -5.6, "entropy_at_298_K_J_mol_K": -194.9, "parting": ["W–Cl 2.81 Å, order 0.38", "H–N 1.39 Å, order 0.28"], "forming": ["W–N 2.07 Å, order 0.77; summed over that group's 2 donor atoms, 1.27", "H–Cl 1.47 Å, order 0.64"], "charge_on_the_first_reactants_atoms_e": -0.41, "structure_Å": "W 0.00 0.00 0.00; Cl -1.33 1.64 1.04; Cl 0.94 -1.32 -1.75; Cl -1.91 -0.31 -1.26; Cl 0.75 2.07 -1.75; O -0.09 -1.25 1.10; C 1.66 2.42 1.48; H 1.05 2.70 2.34; H 1.29 2.95 0.59; H 2.72 2.65 1.66; N 1.53 0.96 1.28; C 1.92 0.21 2.49; H 1.92 -0.86 2.27; H 2.92 0.55 2.81; H 1.18 0.42 3.27; N 2.02 0.46 0.07; H 2.72 -0.27 0.14; H 1.77 1.35 -0.97"}], "lowest_complexes_found": [{"what": "the reactants' complex", "enthalpy_over_the_free_reactants_at_298_K_kJ_mol": {"ωB97M-V": -94.4, "PW6B95-D3(BJ)": -89.6, "PBE0-D3(BJ)": -89.1, "r²SCAN-D4": -87.2, "range": "7.2 kJ/mol, 8% of their mean size", "signs": "agree"}, "entropy_at_298_K_J_mol_K": -173.4, "parting": ["W–Cl 2.31 Å, order 1.06", "H–N 1.02 Å, order 0.96"], "forming": ["W–N 2.44 Å, order 0.31", "H–Cl 2.63 Å, order 0.00"], "charge_on_the_first_reactants_atoms_e": -0.17}]}], "rates": {"°C": [100, 200, 300, 400], "log10_rate_constant_cm3_per_molecule_and_s": {"ωB97M-V": [-11.6, -12.5, -13.0, -13.3], "PW6B95-D3(BJ)": [-12.7, -13.3, -13.7, -13.9], "PBE0-D3(BJ)": [-12.0, -12.7, -13.2, -13.5], "r²SCAN-D4": [-11.9, -12.7, -13.2, -13.5], "range": [1.1, 0.8, 0.7, 0.6]}, "ωB97M-V_log10_chance_per_collision": [-2.1, -3.0, -3.6, -3.9], "ωB97M-V_limited_at_300_°C_by": "a saddle", "ωB97M-V_tunnelling_factor_at_the_highest_saddle": [1.0, 1.0, 1.0, 1.0]}, "doubts": ["Some of these results are doubtful; see the notes after them."], "notes_on_the_results": {"doubts": ["Its highest saddle lies below the free reactants in electronic energy, where transition-state theory overstates the rate. No barrier was sought on the way into the complex before it."]}, "run_times": ["search over shapes, conformers and spins, with the learned potential OrbMol-v2, 4 runs (2 to 16 atoms): 10 to 56 s each on 4 vCPUs (AMD EPYC, Intel Xeon).", "ωB97X-D3(BJ) relaxations and vibrations, and single points in four functionals, in PySCF (6 atoms): 356 s on 8 vCPUs (AMD EPYC).", "ωB97X-D3(BJ) relaxations and vibrations, and single points in four functionals, in PySCF, 2 runs (2 to 12 atoms): 8 to 291 s each on 4 vCPUs (AMD EPYC).", "ωB97X-D3(BJ) relaxations and vibrations, and single points in four functionals, in PySCF (16 atoms): 1,233 s on 16 vCPUs (AMD EPYC).", "search for a reaction's path, with the learned potential OrbMol-v2, 2 runs (18 atoms): 339 to 621 s each on 16 vCPUs (AMD EPYC, Intel Xeon).", "ωB97X-D3(BJ) saddle search and vibrations, and single points in four functionals, in PySCF (18 atoms): 1,348 s on 16 vCPUs (AMD EPYC).", "ωB97X-D3(BJ) relaxation of a complex, its vibrations, and single points in four functionals, in PySCF (18 atoms): 1,517 s on 16 vCPUs (AMD EPYC).", "CCSD(T) in a triple-zeta basis, and MP2 in that and a quadruple-zeta one, in PySCF, 2 runs (6 to 12 atoms): 357 to 892 s each on 8 vCPUs (AMD EPYC).", "CCSD(T) in a triple-zeta basis, and MP2 in that and a quadruple-zeta one, in PySCF (16 atoms): 5,049 s on 32 vCPUs (AMD EPYC).", "CCSD(T) in a triple-zeta basis, and MP2 in that and a quadruple-zeta one, in PySCF (2 atoms): 4 s on 4 vCPUs (AMD EPYC)."]}